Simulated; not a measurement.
{"formula": "Zr2Ir3Al9", "space_group": "Cmcm", "property": "orbital make-up of the electronic states", "method": {"name": "r²SCAN, with Löwdin's projections of the states", "program": "our DFT code", "known_error": "In our tests on 61 crystals, our DFT code and VASP agreed within 0.05 eV on a centre and 1 point on a share nine times in ten, but another choice of orbitals often changes a share by 10 to 60% of itself, and typically moves a centre by 0.1 eV, or by 0.3 for an early metal's d and 0.7 for a metal's p."}, "notes": ["Our DFT code projects the states on free atoms' orbitals, made orthogonal by Löwdin's method, and our own script averages over energy, so counts and shares are approximate.", "A shell's centre is the mean energy of the middle 80% of its filled states, over all its element's atoms, and its marks are the means around their 10% and 90% points. Its count includes its share of the bonds, so a formally empty shell has one too.", "Energies are from the Fermi level, and states are counted down to −12 eV, or −17 for Zr 4d and Al 3p. A shell may have gaps between its marks, so its centre is a mean and needn't be a level. Weight in a distant band can pull a mark far out, and the centre too.", "Densities of states are of both spins, and are converged to about 5%, except beside narrow peaks and in dips. Those at the Fermi level are averaged over about 0.1 eV, so beside a steep edge they take in its tail.", "The rest of the states lies in shells that aren't named, such as most elements' outer s, or in no orbital, as between the atoms. Most metals' empty p shells aren't projected on, so their neighbours' counts and shares take in part of that weight.", "These states are calculated without spin–orbit coupling, which would split Ir 5d."], "values": {"filled_shells": {"Zr 4d": {"electrons_per_atom": 3.2, "centre_eV": -2.67, "lower_mark_eV": -6.2, "upper_mark_eV": -0.8}, "Ir 5d": {"electrons_per_atom": 8.2, "centre_eV": -3.99, "lower_mark_eV": -5.9, "upper_mark_eV": -2.0}, "Al 3p": {"electrons_per_atom": 2.2, "centre_eV": -4.41, "lower_mark_eV": -8.5, "upper_mark_eV": -1.4}}, "states_at_the_fermi_level_per_eV_per_atom": 0.1, "mean_states_per_eV_per_atom_in_ranges_from_the_fermi_level": {"−1.5 to 0 eV": 0.26, "−0.3 to 0 eV": 0.064, "0 to 0.3 eV": 0.25, "0 to 1.5 eV": 0.47}, "shares_at_the_fermi_level_percent": {"Zr 4d": 56, "Al 3p": 22, "Ir 5d": 14, "the rest": 8}, "states_at_the_fermi_level_per_eV_per_atom_of_its_element": {"Zr 4d": 0.41, "Ir 5d": 0.066, "Al 3p": 0.036}}, "structure": {"cell": {"a": 12.867, "b": 7.463, "c": 9.191}, "sites": [["Zr", "8g", 0.1609, 0.1675, 0.25], ["Ir", "4a", 0, 0, 0], ["Ir", "8e", 0.3272, 0, 0], ["Al", "4c", 0, 0.8751, 0.25], ["Al", "8f", 0, 0.3323, 0.0553], ["Al", "8g", 0.107, 0.5541, 0.25], ["Al", "16h", 0.1681, 0.1666, 0.5757]], "relaxed_in": "r²SCAN", "starting_structure": "a guess, made by putting other elements into another crystal's structure, and relaxing or resizing it with learned potentials"}, "ground_state": {"method": "r²SCAN", "program": "our DFT code", "energy_above_hull_meV_per_atom": 0, "magnetic_order": "none"}, "notes_on_the_results": {"notes": ["Within 1.5 eV of the Fermi level the density of states, per eV and atom and averaged over about 0.1 eV, is highest (0.74) at +1.15 eV. Within 1.5 eV of the Fermi level it is lowest (0.063) at −0.15 eV."]}, "run_times": {"this_property": ["Our DFT code, r²SCAN single point with density of states (28 atoms, 144 k-points, 700-point k-mesh for the density of states): 75 s on 16 vCPUs (AMD EPYC)."]}}